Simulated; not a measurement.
{"property": "nucleation of a metal on a surface: a small cluster", "metal": "Ta", "atoms": 2, "substrate": "hydroxylated monoclinic HfO₂(-111), with 2.3 terminal OH and 2.3 bridging OH per nm²", "series": ["Ta clusters on hydroxylated monoclinic HfO₂(-111), with 2.3 terminal OH and 2.3 bridging OH per nm², by the number of atoms", "Clusters of 2 atoms on hydroxylated monoclinic HfO₂(-111), with 2.3 terminal OH and 2.3 bridging OH per nm², by the metal", "Clusters of 2 Ta atoms, by the substrate"], "slab": "The slab was cut from the bulk crystal, with 3 trilayers, of which the lowest is held. Water was split on it, at places that were sought with the learned potential PET-MAD and ranked in r²SCAN+rVV10. Its back has the same ending, which is held too. Its cell has 126 atoms. A terminal OH can lean over to bridge two Hf at almost no change of energy, so an adsorbate can move it. On the like face of ZrO₂ every OH is bridging.", "method": "Plane-wave PAW DFT, with a dipole correction, a 2×2 k-mesh and 0.03 eV of Gaussian smearing, from which the energies are extrapolated to none. r²SCAN+rVV10 (cutoff 570 eV) chose the structures. PBEsol (510 eV) and rev-vdW-DF2 (510 eV) relaxed those again wherever they give a value, with no wider search. All are on r²SCAN+rVV10's lattice. HSE06+D3(BJ) (510 eV) gives single points on r²SCAN+rVV10's structures. In the DFT code each final energy had a search for lower electronic states with collinear spins, which doesn't try every magnetic order. There is no spin–orbit, zero-point or thermal term, and no vibrations were calculated. The free atom is in each method's lowest state, which needn't be the real atom's.", "search": "The learned potentials PET-MAD-S v1.6.0 and PET-OMat-S v1.0.0 (with D3) and a third one relaxed 430 random, grown and altered starts, and any that split or came within 4.3 Å of its periodic image was dropped. r²SCAN+rVV10 at 450 eV on a 1×1 k-mesh shifted off Γ began to relax 8 of their low structures, and went on with 2, of which 1 had the full settings. A potential also chose some of the relaxations' steps, but every structure here ends on DFT's own forces (at most 0.06 eV/Å, or 0.08 in the other relaxed methods).", "definitions": "On the learned potentials most of this metal's clusters break bonds of this surface, so flat and heaped ones aren't compared. The energies are of the lowest structure that was met by relaxing clusters onto the surface, and include any reaction, so the binding against free atoms is only a lower bound. A positive binding is a gain.", "known_errors": "This method missed our own marks against measurements. In r²SCAN+rVV10, dimers' binding on metals had a median error of 47% (0.09 eV; always guessing the measured median gives 34%), too strong in 6 of 14, with the right sign in 10 of 11 changes over 0.1 eV. Lone atoms' binding, nearly all on metals, had a median error of 26% (0.53 eV; always guessing the measured median gives 15%), too strong in 21 of 26, with the right sign in 48 of 62 changes over 0.1 eV. Whether the flat cluster of six is the lower gave the observed wetting in 50 of 59 pairs, and wrongly said 'wets' in 9 and 'does not wet' in 0, while guessing that metals alone are wetted gets 50. No nitride, silica or passivated face was among these. A search of twice the effort from another seed, on 5 random pairs of this sort, ended over 0.1 eV lower for 3 of 10 structures and as much higher for 1 (by at most 0.6 eV, or 4% of that one's binding against free atoms).", "doubts": ["Some of these results are doubtful; see the notes after them."], "energies_eV": {"energy per atom over the bulk metal": {"r²SCAN+rVV10": 2.85, "PBEsol": 2.81, "rev-vdW-DF2": 2.73}, "binding per atom, against free atoms": {"r²SCAN+rVV10": 5.46, "PBEsol": 6.12, "rev-vdW-DF2": 5.53, "HSE06+D3(BJ)": 5.3}}, "structures_in_r²SCAN+rVV10": {"surface_cell_ang": [[11.87, 0.0], [-4.94, 11.03]], "lowest": {"shape": "a line", "distances_between_neighbours_ang": [2.52], "each_atom's_nearest_in_the_slab_ang": ["H 1.90, O 1.91, O 2.14", "H 1.96, O 1.97, O 2.17"], "heights_over_the_clean_slab's_highest_atom_but_H_ang": [0.53, -0.08], "slab_bonds_parted": {"Hf–O": 1, "H–O": 1}, "largest_move_of_a_slab_atom_but_H_ang": 1.4, "bader_charge_e": 2.16, "atoms'_Hirshfeld_moments_muB": [0.0, 0.0], "moment_of_the_cell_muB": 0.0, "highest_filled_and_lowest_empty_level_on_the_mesh_from_the_vacuum_eV": [-3.57, -2.58], "binding_within_the_cluster_lifted_off_and_frozen_eV": 3.35, "binding_of_that_frozen_cluster_to_the_slab_eV": 7.56, "distance_to_its_periodic_image_ang": 10.1, "atoms_from_its_middle_ang": ["Ta -0.97 -0.74 0.31", "Ta 0.97 0.74 -0.31"], "nearest_slab_atoms_ang": ["H 0.50 -0.16 1.37", "O -2.32 0.60 0.10", "O -0.17 2.32 -0.61", "O -1.03 -2.40 -1.04", "O 2.45 -0.16 -1.61", "O 2.57 2.44 -0.87", "H -3.39 -0.61 -0.33", "Hf 0.23 -1.01 -2.18", "O -3.83 -1.35 -0.82", "Hf 0.86 3.36 -2.03", "Hf -1.99 1.48 -1.70", "H 3.04 3.21 -0.44", "O -1.69 -0.31 -2.87"]}}, "states_in_HSE06+D3(BJ)": {"lowest": {"moment_of_the_cell_muB": 0.0, "highest_filled_and_lowest_empty_level_on_the_mesh_from_the_vacuum_eV": [-3.76, -2.21]}, "clean slab": {"band_edges_from_the_vacuum_on_a_2x2_mesh_through_Gamma_eV": [-7.74, -1.76]}}, "lone_adatom": {"in_r²SCAN+rVV10": {"each_atom's_nearest_in_the_slab_ang": ["O 1.88, O 2.06, O 2.08"], "heights_over_the_clean_slab's_highest_atom_but_H_ang": [0.14], "slab_bonds_parted": {"Hf–O": 3, "H–O": 1}, "largest_move_of_a_slab_atom_but_H_ang": 3.79, "bader_charge_e": 0.98, "atoms'_Hirshfeld_moments_muB": [0.8], "moment_of_the_cell_muB": 1.0, "highest_filled_and_lowest_empty_level_on_the_mesh_from_the_vacuum_eV": [-3.17, -2.19]}}, "free_atom's_unpaired_electrons": {"r²SCAN+rVV10": 3.0, "PBEsol": 3.0, "rev-vdW-DF2": 3.0, "HSE06+D3(BJ)": 3.0}, "bulk_metal_cohesive_energy_eV": {"r²SCAN+rVV10": 8.3, "PBEsol": 8.93, "rev-vdW-DF2": 8.26}, "clean_slab_in_r²SCAN+rVV10": {"band_edges_from_the_vacuum_on_a_2x2_mesh_through_Gamma_eV": [-7.01, -2.15]}, "notes_on_the_results": {"doubts": ["Under the lone adatom, a slab atom over 4.5 Å away moved by 1.8 Å, so its energy may include a change of the surface itself.", "Where a surface reacts, a wider search often finds a lower lone adatom, and this one has had none. So no binding of a lone adatom, or against one, is given.", "On the learned potentials, bonds of the slab parted under 59% of the clusters of four that were let down on it. Such structures are many, so a lower one may well have been missed, for the lone adatom too."]}, "run_times": ["relaxations with a learned potential, and not DFT, 3 runs (127 to 128 atoms): 7 to 11 s each on one shared H100.", "search for a cluster's structures on the learned potential PET-MAD-S v1.6.0, 2 runs (127 to 128 atoms): 815 to 1,302 s each on 8 vCPUs (Intel Xeon).", "search for a cluster's structures on the learned potential PET-OMat-S v1.0.0, 2 runs (127 to 128 atoms): 762 to 1,709 s each on 8 vCPUs (AMD EPYC).", "r²SCAN+rVV10 points of a first look at a cluster, in the DFT code, 12 runs (127 to 128 atoms): 399 to 2,744 s each on 8 vCPUs (AMD EPYC, AMD EPYC 9755, Intel Xeon).", "r²SCAN+rVV10 points of a first look at a cluster (first steps chosen on PET-MAD-S v1.6.0, corrected to them), in the DFT code, 2 runs (127 to 128 atoms): 609 to 2,131 s each on 8 vCPUs (AMD EPYC, Intel Xeon).", "r²SCAN+rVV10 points of a first look at a cluster (first steps chosen on PET-OMat-S v1.0.0, corrected to them), in the DFT code, 2 runs (127 to 128 atoms): 536 to 648 s each on 8 vCPUs (AMD EPYC, AMD EPYC 9755).", "r²SCAN+rVV10 points that relax a cluster (first steps chosen on PET-OMat-S v1.0.0, corrected to them), in the DFT code, 2 runs (127 to 128 atoms): 2,133 to 2,921 s each on 8 vCPUs (Intel Xeon).", "r²SCAN+rVV10 points that relax a cluster (first steps chosen on PET-MAD-S v1.6.0, corrected to them), in the DFT code, 2 runs (127 to 128 atoms): 408 to 3,164 s each on 8 vCPUs (AMD EPYC, Intel Xeon).", "r²SCAN+rVV10 points that relax a cluster, with the search for lower states (first steps chosen on PET-OMat-S v1.0.0, corrected to them), in the DFT code (128 atoms): 1,904 s on 16 vCPUs (AMD EPYC).", "PBEsol points that relax a cluster, with the search for lower states (first steps chosen on PET-OMat-S v1.0.0, corrected to them), in the DFT code (128 atoms): 694 s on 16 vCPUs (AMD EPYC).", "rev-vdW-DF2 points that relax a cluster, with the search for lower states (first steps chosen on PET-OMat-S v1.0.0, corrected to them), in the DFT code (128 atoms): 1,907 s on 16 vCPUs (Intel Xeon).", "HSE06+D3(BJ) single point, with no result as it ran out of memory, 2 runs: 1,999 to 4,097 s each on 32 vCPUs (AMD EPYC, Intel Xeon).", "HSE06+D3(BJ) single point of a cluster on its slab, with the search for lower states, in the DFT code, 2 runs (127 to 128 atoms): 111 to 142 s each on one H100.", "r²SCAN+rVV10 single points of a cluster lifted off its slab, with the search for lower states, in the DFT code (2 atoms): 257 s on 8 vCPUs (Intel Xeon).", "r²SCAN+rVV10 relaxation of a clean slab (126 atoms): 1,119 s on 16 vCPUs (Intel Xeon).", "test of whether clusters break a slab's bonds, on the learned potential PET-MAD-S v1.6.0 (130 atoms): 342 s on 4 vCPUs (Intel Xeon).", "test of whether clusters break a slab's bonds, on the learned potential PET-OMat-S v1.0.0 (130 atoms): 327 s on 4 vCPUs (AMD EPYC).", "drawing of a cluster's random starts, 5 runs (127 to 129 atoms): 3 to 4 s each on 4 vCPUs (AMD EPYC, Intel Xeon).", "r²SCAN+rVV10 points that relax a cluster, with the search for lower states (first steps chosen on PET-MAD-S v1.6.0, corrected to them), in the DFT code (127 atoms): 2,042 s on 16 vCPUs (Intel Xeon).", "PBEsol relaxation of a clean slab, 2 runs (126 atoms): 166 to 484 s each on 16 vCPUs (Intel Xeon).", "PBEsol points that relax a cluster, with the search for lower states (first steps chosen on PET-MAD-S v1.6.0, corrected to them), in the DFT code (127 atoms): 767 s on 16 vCPUs (AMD EPYC).", "rev-vdW-DF2 relaxation of a clean slab, 2 runs (126 atoms): 266 to 363 s each on 16 vCPUs (Intel Xeon).", "rev-vdW-DF2 points that relax a cluster, with the search for lower states (first steps chosen on PET-MAD-S v1.6.0, corrected to them), in the DFT code (127 atoms): 648 s on 16 vCPUs (AMD EPYC).", "r²SCAN+rVV10 single point of a clean slab, with the search for lower states, in the DFT code (126 atoms): 700 s on 16 vCPUs (Intel Xeon).", "r²SCAN+rVV10 states of a free atom in the DFT code (1 atoms): 64 s on 8 vCPUs (AMD EPYC).", "r²SCAN+rVV10 relaxation of a bulk metal in the DFT code (1 atoms): 18 s on 8 vCPUs (AMD EPYC).", "r²SCAN+rVV10 single point of a clean slab, for its band edges, in the DFT code (126 atoms): 10 s on one H200.", "PBEsol single point of a clean slab, with the search for lower states, in the DFT code (126 atoms): 386 s on 16 vCPUs (Intel Xeon).", "PBEsol states of a free atom in the DFT code (1 atoms): 22 s on 8 vCPUs (AMD EPYC).", "PBEsol relaxation of a bulk metal in the DFT code (1 atoms): 12 s on 8 vCPUs (AMD EPYC).", "rev-vdW-DF2 single point of a clean slab, with the search for lower states, in the DFT code (126 atoms): 333 s on 16 vCPUs (Intel Xeon).", "rev-vdW-DF2 states of a free atom in the DFT code (1 atoms): 44 s on 8 vCPUs (AMD EPYC).", "rev-vdW-DF2 relaxation of a bulk metal in the DFT code (1 atoms): 13 s on 8 vCPUs (AMD EPYC).", "HSE06+D3(BJ) single point of a clean slab, with the search for lower states, in the DFT code (126 atoms): 95 s on one H200.", "HSE06+D3(BJ) states of a free atom in the DFT code (1 atoms): 63 s on 8 vCPUs (AMD EPYC).", "HSE06+D3(BJ) single point of a clean slab, for its band edges, in the DFT code (126 atoms): 20 s on one H200."]}